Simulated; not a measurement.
{"formula": "Ba4TiRu3O12", "space_group": "R-3m", "property": "a calculation that gave no result", "of": {"calculation": "the dielectric response"}, "method": {"name": "the dielectric response, for the crystal as relaxed in r²SCAN", "program": "dft"}, "notes": ["Perturbation theory here doesn't take r²SCAN with spin. So this calculation moves atoms for the vibrations and the Born charges, and takes the electronic permittivity from HSE06, or failing that from PBEsol. It also repeats the whole in PBEsol, for comparison.", "The remaining notes are on the crystal's structure and ground state.", "r²SCAN can choose the wrong magnetic order, or give one to a crystal that really has none."], "caution": "The crystal's structure or ground state is in some doubt; see the notes after the results.", "structure": {"cell": {"a": 5.729, "c": 28.514}, "sites": [["Ba", "6c", 0, 0, 0.1262], ["Ba", "6c", 0, 0, 0.289], ["Ti", "3a", 0, 0, 0], ["Ru", "3b", 0, 0, 0.5], ["Ru", "6c", 0, 0, 0.4109], ["O", "18h", 0.1556, 0.8444, 0.4547], ["O", "18h", 0.1645, 0.8355, 0.0391]], "relaxed_in": "r²SCAN", "starting_structure": "a guess, made by putting other elements into another crystal's structure, and relaxing or resizing it with learned potentials"}, "ground_state": {"method": "r²SCAN", "program": "dft", "energy_above_hull_meV_per_atom": 3, "magnetic_order": "antiferromagnetic"}, "notes_on_the_results": {"notes": ["The script that sets up and analyses its runs stopped with an error, which tells nothing about the crystal or the program.", "The remaining notes are on the crystal's structure and ground state.", "Without a U, the gap in r²SCAN of a compound with moments on an open d shell can be several times too narrow.", "The ground state leaves out spin–orbit coupling, which is strong on Ru, and can change or remove the moments, and with them the order and any gap."]}, "run_times": {"this_calculation": ["r²SCAN single point with Berry-phase polarisation, 17 runs (20 atoms, 7×7×7 k-mesh, spin-polarised): 19 s to 1.9 min each on 16 vCPUs, summing to 14 min.", "HSE06 single point (20 atoms, 32 k-points, spin-polarised): 40 s on 16 vCPUs (AMD EPYC).", "r²SCAN finite-difference Γ-point phonons with their ground state (20 atoms, 196 k-points, spin-polarised): 11 min on 16 vCPUs (AMD EPYC).", "PBEsol+U single point, 9 runs (20 atoms, spin-polarised): from 11 s (32 k-points) to 68 s (196 k-points) on 4 vCPUs, summing to 3.8 min.", "PBEsol+U single point (20 atoms, 192 k-points, spin-polarised): 57 s on 16 vCPUs (AMD EPYC).", "PBEsol+U search for the lowest filling of the orbitals, 4 runs (20 atoms, spin-polarised, light settings): from 22 s (15 k-points) to 3.1 min (16 k-points) on 4 vCPUs, summing to 5.7 min.", "HSE06 DFPT permittivity and Born charges with their ground state, stopped by an error, 2 runs (20 atoms, 32 k-points, spin-polarised): 5.8 to 7.0 min each on 32 vCPUs (Intel Xeon).", "PBEsol+U relaxation, 4 runs (20 atoms, spin-polarised): from 40 s (75 k-points, 12 steps) to 98 s (64 k-points, 26 steps) on 16 vCPUs (AMD EPYC), summing to 3.9 min.", "PBEsol+U single point with band energies, 5 runs (20 atoms, spin-polarised): from 27 s (192 k-points, bands at 17 k-points) to 56 s (196 k-points, bands at 50 k-points) on 16 vCPUs, summing to 3.7 min.", "PBEsol+U DFPT Γ-point phonons, permittivity and Born charges with their ground state (20 atoms, 192 k-points, further k-points of its own for the field's response, spin-polarised): 16 min on 16 vCPUs (AMD EPYC).", "PBEsol+U DFPT Γ-point phonons with their ground state (20 atoms, 605 k-points, spin-polarised): 38 min on 16 vCPUs (AMD EPYC).", "PBEsol+U DFPT permittivity and Born charges with their ground state, 2 runs (20 atoms, spin-polarised): 30 min (196 k-points, 256-point k-mesh for the field's response in a reduced basis) and 2.4 h (784 k-points) on 32 vCPUs (Intel Xeon).", "Together these used 123 vCPU-hours."]}}